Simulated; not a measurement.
{"material": "Cmc2₁ K₂S₃(110) on P6₃/mmc MnTe(0001)", "family": "junctions of semiconductors and insulators", "design": {"substrate": "MnTe", "film": "K2S3", "fit": 1}, "method": "One abrupt interface between two stoichiometric slabs in vacuum, at 0 K, with the film strained to the substrate. Indices are on the axes of each space group's standard setting. Each crystal was relaxed beforehand in r²SCAN+rVV10 in VASP. The learned potential PET-MAD ranked its faces and endings, and with D3 chose the arrangement, and but for magnetic metals and some other magnets set the film's thinning and inner displacements and each slab's far face, which DFT holds as they are. r²SCAN+rVV10 in our DFT code (PAW, 480 eV, dipole correction) relaxed up to 6 Å on each side of the interface, and the same atoms of each slab alone, for up to three pairs of endings. The values are those of the pair with the highest work of separation less the cost of its two cuts, which is the potential's less what the bare slabs gain in DFT. Band edges are those of the unstrained bulk crystals in HSE06, plus any spin–orbit shift from r²SCAN in VASP, lined up by the atoms' potentials in each slab's middle, and followed to the interface along any field there.", "check_against_measurements": {"summary": "The valence offsets were compared with published measurements on 103 pairs, whatever face was measured, and the conduction offsets on 40, many of them derived from measured gaps. They were 0.91 and 0.93 eV off (root mean square). Half of the valence offsets were within 0.38 eV, but 19 missed by over 1 eV, and the worst by 3.9 eV. Sorted afterwards, those with a face that is said to be made neutral by a partly filled plane, or with a warning of a field, did no better than predicting no change, and those with a gap of over 6 eV were about 1.2 eV off. The work and the dipole are unchecked. About a fifth of the library was added after this comparison: most of its magnets, ordered alloys and semimetals, every crystal of over 24 atoms, and those with Pr, Nd or a noble gas.", "properties": {"valence offset": {"bar": "missed, with a mean error in a change of 0.92 eV, against a bar of 0.35 and 1.76 for predicting no change", "least_change_taken_as_resolved": "0.95 eV"}, "conduction offset": {"bar": "missed, with a mean error in a change of 0.70 eV, against a bar of 0.35 and 1.42 for predicting no change", "least_change_taken_as_resolved": "0.95 eV"}}}, "warnings": ["HSE06 can miss a magnet's gap by over 1 eV. It makes those of iron(III)'s and chromium(III)'s oxides too wide, and those of manganese(II)'s compounds too narrow.", "Nothing tests how far the two crystals would react in time, or whether this interface could be grown. Other faces, endings or oxygen contents can give very different values."], "caution": "Some of these results are doubtful; see the notes after them.", "substrate": {"formula": "MnTe", "space_group": "P6_3/mmc", "lattice_lengths_A": [4.113, 4.113, 6.571], "face": "(0001)", "cells_in_the_ending": 2, "outer_planes_before_relaxing": "Te, Mn₂ at 1.6 Å", "on_the_relaxed_bare_face": "each element's outermost atom lies at a depth of 0.0 Å for Te and 1.5 Å for Mn", "space_group_note": "The group is that without the spins. The cell was relaxed in a magnetic order of lower symmetry.", "hse06_gap_eV": 1.07, "r2scan_rvv10_gap_without_spin_orbit_coupling_eV": 0.75, "spin_orbit_coupling_included": true, "bare_ionisation_energy_eV": 5.46, "bare_electron_affinity_eV": 4.4}, "film": {"formula": "K2S3", "space_group": "Cmc2_1", "lattice_lengths_A": [7.272, 9.871, 7.346], "face": "(110)", "cells_in_the_ending": 1, "outer_planes_before_relaxing": "KS, S at 1.3 Å, KS at 2.0 Å, KS at 3.0 Å", "on_the_relaxed_bare_face": "each element's outermost atom lies at a depth of 0.0 Å for S and 0.1 Å for K", "note": "The lattice lengths are the unstrained crystal's, and the bare levels the strained film's.", "hse06_gap_eV": 2.37, "r2scan_rvv10_gap_without_spin_orbit_coupling_eV": 1.57, "spin_orbit_coupling_included": false, "bare_ionisation_energy_eV": 4.35, "bare_electron_affinity_eV": 1.99}, "fit": "2 cells of K₂S₃(110) on 6 of MnTe(0001), with [001] along [01-10], in 87.9 Å² and 164 atoms; the film is strained by +0.6% and −3.0% in the plane and +0.8% along its normal", "values": {"valence_offset_eV": -1.19, "conduction_offset_eV": 0.12, "work_of_separation_J_per_m2": 0.54, "shortest_distance_across_A": 2.49, "interface_dipole_eV": -2.3, "alignment": "between types I and II, as the two conduction edges are nearly level"}, "standard_errors": {}, "definitions": {"valence_offset_eV": "The film's valence edge less the substrate's.", "conduction_offset_eV": "The film's conduction edge less the substrate's.", "work_of_separation_J_per_m2": "The energy to part the interface into two relaxed slabs, with the film still strained.", "shortest_distance_across_A": "The shortest distance between an atom of the substrate and one of the film.", "interface_dipole_eV": "How far joining raises the film's levels against the substrate's, from where a common vacuum level puts them."}, "search": ["the learned potential PET-MAD, with D3's dispersion, relaxed 32 placings, and has a work of separation of 0.52 J/m² for this one", "MnTe(0001) is made neutral by a partly filled outer plane, and ends, before relaxing and in 2 cells of its face, in Te, Mn₂ at 1.6 Å", "K₂S₃ ends, before relaxing and in one cell of its face, in KS, S at 1.3 Å, KS at 2.0 Å, KS at 3.0 Å", "the potential has no spin, and was given Mg in place of Mn"], "other_endings": [], "bonding": "shortest distance across 2.49 Å (S–Mn, the film's atom first); contacts within 1.17 times their covalent radii and 0.7 Å of both atoms' shortest: S–Mn 4.6 per nm² at 2.49–2.78 Å, K–Te 5.7 per nm² at 3.37–3.66 Å, K–Mn 2.3 per nm² at 3.68–3.87 Å", "magnetism": ["bulk MnTe is antiferromagnetic, with 4.3 µB on Mn, which came lowest from 6 collinear starts in VASP's r²SCAN before it was relaxed, by 33 meV for each magnetic atom; longer and non-collinear orders weren't tried, and the real crystal's may differ", "in our DFT code's spheres, which differ from VASP's, its magnetic atoms nearest the interface have 4.3 to 4.4 µB on Mn, against 4.3 to 4.4 µB on Mn at the bare face; inside the slab they have 4.4 µB on Mn", "MnTe's cells are counted as magnetic ones, and its slab's moments needn't cancel", "MnTe's spin–orbit shifts are for one arbitrary direction of its spins", "with spins started as in the bulk, the joined cell has 30.0 µB, and its parts 30.0"], "moments_of_the_structures_atoms_bohr_magnetons": [0.01, 4.37, 4.45, -0.02, 0.03, -4.35, -4.42, 0.01, 0.0, 4.36, 4.36, -0.0, 0.0, -4.35, -4.35, -0.0, -0.0, 4.36, 4.35, 0.01, 0.0, -4.39, -4.34, -0.01, 0.01, 4.32, 4.28, 0.04, 0.01, 4.37, 4.45, -0.02, 0.03, -4.35, -4.42, 0.01, 0.0, 4.36, 4.36, -0.0, 0.0, -4.35, -4.35, -0.0, -0.0, 4.36, 4.35, 0.0, 0.0, -4.35, -4.34, -0.01, 0.03, 4.44, 4.35, 0.04, 0.01, 4.37, 4.45, -0.02, 0.03, -4.35, -4.42, 0.01, 0.0, 4.36, 4.36, -0.0, 0.0, -4.35, -4.35, -0.0, -0.0, 4.36, 4.35, 0.0, 0.0, -4.39, -4.32, 0.02, 0.01, 4.32, 4.28, 0.04, 0.0, -0.0, 0.0, 0.0, -0.0, -0.0, -0.0, -0.0, 0.0, 0.0, 0.0, 0.0, 0.0, -0.0, 0.0, 0.0, 0.0, 0.0, 0.0, 0.0, 0.0, 0.0, 0.0, -0.0, 0.0, 0.0, 0.0, 0.0, 0.0, 0.0, 0.0, 0.0, 0.0, 0.0, 0.01, 0.0, 0.0, 0.01, 0.05, 0.01, 0.0, -0.0, -0.0, -0.0, -0.0, 0.0, -0.0, -0.0, -0.0, 0.0, 0.0, 0.0, -0.0, -0.0, 0.0, 0.0, -0.0, 0.0, 0.0, 0.0, 0.0, 0.0, 0.0, -0.0, 0.0, 0.0, 0.0, 0.0, 0.0, 0.0, 0.0, 0.0, 0.0, 0.0, 0.0, 0.0, 0.0, 0.02, 0.02, 0.0], "structure": {"cell_A": [[-6.169, -3.562, 0.0], [6.169, -10.685, 0.0], [0.0, 0.0, 60.48]], "symbols": "Te Mn Mn Te Te Mn Mn Te Te Mn Mn Te Te Mn Mn Te Te Mn Mn Te Te Mn Mn Te Te Mn Mn Te Te Mn Mn Te Te Mn Mn Te Te Mn Mn Te Te Mn Mn Te Te Mn Mn Te Te Mn Mn Te Te Mn Mn Te Te Mn Mn Te Te Mn Mn Te Te Mn Mn Te Te Mn Mn Te Te Mn Mn Te Te Mn Mn Te Te Mn Mn Te K S S K S S K S S K K S S K S S K S S K K S S K S S K S S K K S S K S S K S S K K S S K S S K S S K K S S K S S K S S K K S S K S S K S S K K S S K S S K S S K", "substrate_atoms": 84, "positions_from_the_learned_potential_A": [[-0.29, -9.66, 6.53], [-1.84, -10.56, 8.53], [-0.41, -7.35, 8.08], [0.02, -4.73, 9.74], [-2.06, -8.31, 10.26], [4.02, -7.17, 11.81], [0.09, -7.06, 11.68], [2.06, -5.94, 13.48], [0.0, -9.5, 13.48], [4.11, -7.12, 15.12], [0.0, -7.12, 15.12], [0.0, -4.75, 16.77], [-2.06, -8.31, 16.77], [4.11, -7.12, 18.41], [0.0, -7.12, 18.41], [2.06, -5.94, 20.05], [0.0, -9.5, 20.05], [4.11, -7.12, 21.7], [0.0, -7.12, 21.7], [0.0, -4.75, 23.34], [-2.06, -8.31, 23.34], [4.12, -7.16, 25.11], [0.07, -7.12, 25.04], [2.0, -5.94, 26.98], [0.11, -9.45, 26.76], [-1.85, -10.48, 28.4], [-0.31, -6.98, 28.42], [-1.86, -8.31, 30.22], [-2.34, -6.1, 6.53], [-3.9, -7.0, 8.53], [-2.47, -3.79, 8.08], [4.14, -11.86, 9.74], [-4.12, -4.75, 10.26], [1.96, -3.61, 11.81], [-1.96, -3.5, 11.68], [0.0, -2.37, 13.48], [-2.06, -5.94, 13.48], [2.06, -3.56, 15.12], [-2.06, -3.56, 15.12], [-2.06, -1.19, 16.77], [-4.11, -4.75, 16.77], [2.06, -3.56, 18.41], [-2.06, -3.56, 18.41], [0.0, -2.37, 20.05], [-2.06, -5.94, 20.05], [2.06, -3.56, 21.7], [-2.06, -3.56, 21.7], [-2.06, -1.19, 23.34], [-4.11, -4.75, 23.34], [1.95, -3.61, 25.1], [-2.02, -3.5, 25.04], [-0.04, -2.4, 26.96], [-2.11, -5.98, 26.55], [-3.99, -7.05, 28.83], [-2.02, -3.92, 28.39], [-4.01, -4.56, 30.16], [1.77, -13.22, 6.53], [0.22, -14.12, 8.53], [1.64, -10.92, 8.08], [2.08, -8.29, 9.74], [-0.0, -11.87, 10.26], [6.08, -10.74, 11.81], [2.15, -10.62, 11.68], [4.11, -9.5, 13.48], [2.06, -13.06, 13.48], [0.0, 0.0, 15.12], [2.06, -10.68, 15.12], [2.06, -8.31, 16.77], [0.0, -11.87, 16.77], [0.0, 0.0, 18.41], [2.06, -10.68, 18.41], [4.11, -9.5, 20.05], [2.06, -13.06, 20.05], [0.0, 0.0, 21.7], [2.06, -10.68, 21.7], [2.06, -8.31, 23.34], [0.0, -11.87, 23.34], [6.12, -10.65, 25.11], [2.1, -10.67, 25.05], [4.03, -9.53, 26.82], [2.15, -12.99, 26.77], [-5.94, -3.46, 28.41], [1.76, -10.88, 28.76], [-0.42, -12.09, 30.09], [-1.61, -8.48, 53.86], [-3.69, -6.15, 53.95], [0.8, -2.34, 52.76], [-1.62, -4.58, 52.09], [0.5, -6.93, 51.94], [-4.79, -4.84, 51.05], [2.23, -4.34, 50.91], [-0.78, -7.01, 50.3], [-0.44, -5.25, 49.22], [-1.02, -2.02, 48.97], [-3.5, -4.83, 48.11], [-2.93, -8.09, 47.88], [1.56, -3.93, 46.8], [-0.81, -6.24, 46.22], [-1.65, -3.19, 45.99], [-3.9, -6.36, 45.2], [3.11, -5.9, 44.98], [-2.98, -3.23, 44.39], [0.46, -6.81, 43.32], [-0.1, -3.6, 43.09], [-2.59, -6.42, 42.21], [-5.1, -4.33, 41.98], [2.47, -5.52, 40.9], [0.1, -7.82, 40.32], [-0.74, -4.77, 40.09], [-2.98, -7.94, 39.3], [0.94, -2.14, 39.08], [-2.06, -4.81, 38.48], [-1.71, -3.05, 37.42], [0.81, -5.18, 37.19], [-1.7, -7.98, 36.37], [-4.13, -5.94, 36.09], [0.3, -1.71, 35.13], [-2.12, -3.84, 34.48], [0.24, -5.8, 33.38], [-2.12, -9.48, 33.51], [-3.86, -6.91, 32.89], [-0.92, -4.99, 31.86], [0.06, -4.87, 29.94], [2.12, -7.13, 31.29], [-4.69, -3.14, 53.86], [-0.6, -11.49, 53.95], [3.89, -7.69, 52.76], [1.46, -9.92, 52.09], [-2.59, -1.58, 51.94], [-1.71, -10.18, 51.05], [5.32, -9.69, 50.91], [2.3, -12.35, 50.3], [2.64, -10.59, 49.22], [2.06, -7.36, 48.97], [-0.42, -10.18, 48.11], [0.16, -13.44, 47.88], [4.64, -9.28, 46.8], [2.27, -11.58, 46.22], [1.43, -8.53, 45.99], [-0.81, -11.7, 45.2], [0.02, -0.55, 44.98], [0.11, -8.57, 44.39], [3.54, -12.15, 43.32], [2.98, -8.94, 43.09], [0.5, -11.76, 42.21], [-2.01, -9.68, 41.98], [5.56, -10.86, 40.9], [-2.98, -2.48, 40.32], [2.35, -10.11, 40.09], [0.1, -13.29, 39.3], [4.02, -7.48, 39.08], [1.02, -10.15, 38.48], [1.37, -8.39, 37.42], [3.9, -10.52, 37.19], [1.4, -13.25, 36.37], [-1.13, -11.21, 36.15], [3.33, -7.03, 35.12], [0.95, -9.26, 34.31], [3.23, -11.46, 34.09], [-5.17, -4.07, 33.58], [5.02, -8.94, 33.28], [1.97, -11.61, 32.42], [2.84, -10.27, 30.99], [-1.12, -1.68, 31.54]], "relaxed_positions_A": [[-0.29, -9.66, 6.53], [-1.84, -10.56, 8.53], [-0.41, -7.35, 8.08], [0.02, -4.73, 9.74], [-2.06, -8.31, 10.26], [4.02, -7.17, 11.81], [0.09, -7.06, 11.68], [2.06, -5.94, 13.48], [0.0, -9.5, 13.48], [4.11, -7.12, 15.12], [0.0, -7.12, 15.12], [0.0, -4.75, 16.77], [-2.06, -8.31, 16.77], [4.11, -7.12, 18.41], [0.0, -7.12, 18.41], [2.06, -5.94, 20.05], [0.0, -9.5, 20.05], [4.11, -7.12, 21.7], [0.0, -7.12, 21.7], [0.0, -4.75, 23.34], [-2.06, -8.31, 23.34], [4.13, -7.16, 25.07], [0.06, -7.12, 25.0], [2.0, -5.93, 26.9], [0.14, -9.44, 26.71], [-1.86, -10.48, 28.26], [-0.29, -6.96, 28.3], [-1.87, -8.31, 30.05], [-2.34, -6.1, 6.53], [-3.9, -7.0, 8.53], [-2.47, -3.79, 8.08], [4.14, -11.86, 9.74], [-4.12, -4.75, 10.26], [1.96, -3.61, 11.81], [-1.96, -3.5, 11.68], [0.0, -2.37, 13.48], [-2.06, -5.94, 13.48], [2.06, -3.56, 15.12], [-2.06, -3.56, 15.12], [-2.06, -1.19, 16.77], [-4.11, -4.75, 16.77], [2.06, -3.56, 18.41], [-2.06, -3.56, 18.41], [0.0, -2.37, 20.05], [-2.06, -5.94, 20.05], [2.06, -3.56, 21.7], [-2.06, -3.56, 21.7], [-2.06, -1.19, 23.34], [-4.11, -4.75, 23.34], [1.95, -3.62, 25.06], [-2.03, -3.51, 25.0], [-0.03, -2.4, 26.88], [-2.11, -5.98, 26.49], [-4.0, -7.06, 28.7], [-2.0, -3.91, 28.28], [-4.0, -4.58, 29.99], [1.77, -13.22, 6.53], [0.22, -14.12, 8.53], [1.64, -10.92, 8.08], [2.08, -8.29, 9.74], [-0.0, -11.87, 10.26], [6.08, -10.74, 11.81], [2.15, -10.62, 11.68], [4.11, -9.5, 13.48], [2.06, -13.06, 13.48], [0.0, 0.0, 15.12], [2.06, -10.68, 15.12], [2.06, -8.31, 16.77], [0.0, -11.87, 16.77], [0.0, 0.0, 18.41], [2.06, -10.68, 18.41], [4.11, -9.5, 20.05], [2.06, -13.06, 20.05], [0.0, 0.0, 21.7], [2.06, -10.68, 21.7], [2.06, -8.31, 23.34], [0.0, -11.87, 23.34], [6.13, -10.64, 25.07], [2.1, -10.67, 25.01], [4.05, -9.52, 26.72], [2.16, -12.97, 26.7], [-5.94, -3.47, 28.26], [1.75, -10.89, 28.72], [-0.42, -12.1, 29.94], [-1.64, -8.43, 53.82], [-3.72, -6.09, 53.91], [0.77, -2.29, 52.72], [-1.66, -4.52, 52.05], [0.47, -6.87, 51.91], [-4.83, -4.78, 51.01], [2.2, -4.29, 50.88], [-0.81, -6.96, 50.26], [-0.48, -5.19, 49.18], [-1.05, -1.97, 48.93], [-3.53, -4.78, 48.07], [-2.96, -8.04, 47.84], [1.53, -3.88, 46.76], [-0.84, -6.18, 46.18], [-1.68, -3.13, 45.96], [-3.93, -6.3, 45.16], [3.08, -5.84, 44.94], [-3.01, -3.17, 44.35], [0.43, -6.75, 43.28], [-0.13, -3.54, 43.05], [-2.62, -6.36, 42.17], [-5.13, -4.28, 41.94], [2.44, -5.46, 40.86], [0.07, -7.76, 40.28], [-0.77, -4.71, 40.05], [-3.01, -7.89, 39.26], [0.91, -2.08, 39.04], [-2.1, -4.75, 38.45], [-1.74, -2.99, 37.38], [0.78, -5.12, 37.15], [-1.72, -8.0, 36.33], [-4.12, -5.91, 36.08], [0.31, -1.72, 35.09], [-2.12, -3.84, 34.41], [0.23, -5.78, 33.32], [-2.13, -9.49, 33.46], [-3.85, -6.92, 32.8], [-0.94, -5.02, 31.77], [0.05, -4.89, 29.84], [2.08, -7.14, 31.18], [-4.72, -3.09, 53.82], [-0.64, -11.44, 53.91], [3.85, -7.63, 52.72], [1.43, -9.86, 52.05], [-2.62, -1.53, 51.91], [-1.74, -10.12, 51.01], [5.28, -9.63, 50.88], [2.27, -12.3, 50.26], [2.61, -10.53, 49.18], [2.03, -7.31, 48.93], [-0.45, -10.12, 48.07], [0.13, -13.38, 47.84], [4.61, -9.22, 46.76], [2.24, -11.52, 46.18], [1.4, -8.47, 45.96], [-0.84, -11.65, 45.16], [-0.01, -0.5, 44.94], [0.07, -8.51, 44.35], [3.51, -12.09, 43.28], [2.95, -8.88, 43.05], [0.47, -11.7, 42.17], [-2.04, -9.62, 41.94], [5.53, -10.8, 40.86], [-3.01, -2.42, 40.28], [2.32, -10.06, 40.05], [0.07, -13.23, 39.26], [3.99, -7.42, 39.04], [0.99, -10.1, 38.45], [1.34, -8.33, 37.38], [3.87, -10.47, 37.15], [1.38, -13.26, 36.31], [-1.12, -11.21, 36.12], [3.33, -7.04, 35.08], [0.94, -9.26, 34.24], [3.2, -11.45, 34.03], [-5.17, -4.09, 33.52], [5.01, -8.95, 33.2], [1.94, -11.62, 32.35], [2.82, -10.29, 30.9], [-1.11, -1.71, 31.41]], "largest_force_eV_per_A": 0.063}, "notes_on_the_results": {"warnings": ["MnTe's bare levels, and so the dipole, are those of its partly filled plane, and may be far from a real surface's. So may the line-up, where the crystals hardly bond.", "The joined cell has rearranged, moving an atom of S in K₂S₃ by 1.9 Å, and another search could end elsewhere."]}, "run_times": ["structure search with the learned potential PET-MAD and D3 (164 atoms): 305 s on 16 vCPUs (Intel Xeon).", "r²SCAN+rVV10 potentials and edges of a bulk crystal in our DFT code, 2 runs (4 to 10 atoms): 6 s each on 16 vCPUs (AMD EPYC).", "HSE06 band edges of a bulk crystal in our DFT code, 2 runs (4 to 10 atoms): 12 to 14 s each on 16 vCPUs (AMD EPYC).", "r²SCAN+rVV10 relaxation of a slab in our DFT code, 3 runs (80 to 164 atoms): 69 to 1,508 s each on 16 vCPUs (Intel Xeon).", "r²SCAN+rVV10 single point of a slab in our DFT code (164 atoms): 265 s on 60 vCPUs (Intel Xeon).", "r²SCAN+rVV10 single point of a slab in our DFT code, 2 runs (80 to 84 atoms): 58 to 301 s each on 16 vCPUs (Intel Xeon)."]}